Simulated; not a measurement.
{"series": "Adsorption of the compounds MCl4 on a free monolayer of MoS₂, with one top S in 16 missing", "what_changes": "the central atom M", "about": "These values are gathered from the members' own records, and the series may have further members that aren't given here. A pair of members is compared in the methods that have both. The methods disagree on it if two put it in opposite orders, each by more than any stated margin, and it's otherwise too close to tell if one is within that margin. Signs are counted likewise. A percentage is null where the mean size is within the margin. Agreement between methods doesn't show that they're right.", "quantities": [{"quantity": "adsorption energy, in eV", "methods_and_checks": ["Plane-wave PAW DFT, with one adsorbate in a periodic slab's cell. A learned potential proposed the poses, r²SCAN+rVV10 relaxed the best, and the other functionals took its lowest structure, which they relaxed again on metals and left as it was elsewhere, so another form may be lower in them. Each value is for the lowest structure found in which the adsorbate stays whole, counted from the clean slab and the free adsorbate, and is negative for binding. A member that reacted in every start, or in effect in its lowest structure, is missing. Reactions weren't searched for and no barrier was calculated, so a member with no remark on a lower product may be only metastable too. Members can also differ in their cell, as each one's coverage shows, and unlike surfaces in their slab's thickness and in how fully they're ended."], "members": [{"member": "SiCl4", "note": "0.7 per nm²; no bond to the surface; its class is unchecked against measurements", "r²SCAN+rVV10": -0.43, "rev-vdW-DF2": -0.41, "RPBE-D3": -0.48, "HSE06-D3": -0.68, "ωB97M-V": -0.54}, {"member": "TiCl4", "note": "0.7 per nm²; no bond to the surface; its class is unchecked against measurements", "r²SCAN+rVV10": -0.48, "rev-vdW-DF2": -0.45, "RPBE-D3": -0.54, "HSE06-D3": -0.79, "ωB97M-V": -0.59}, {"member": "ZrCl4", "note": "0.7 per nm²; no bond to the surface; its class is unchecked against measurements", "r²SCAN+rVV10": -0.53, "rev-vdW-DF2": -0.49, "RPBE-D3": -0.57, "HSE06-D3": -0.89, "ωB97M-V": -0.66}, {"member": "HfCl4", "note": "0.7 per nm²; no bond to the surface; its class is unchecked against measurements", "r²SCAN+rVV10": -0.52, "rev-vdW-DF2": -0.48, "RPBE-D3": -0.57, "HSE06-D3": -0.86, "ωB97M-V": -0.65}], "agreement": {"margin": 0.05, "all methods": {"on_each_member's_sign": {"agree": 4, "disagree": 0}, "on_each_pair's_order": {"agree": 2, "disagree": 0, "too_close_to_tell": 4}}, "rev-vdW-DF2 against r²SCAN+rVV10": {"on_each_member's_sign": {"agree": 4, "disagree": 0}, "on_each_pair's_order": {"agree": 2, "disagree": 0, "too_close_to_tell": 4}, "mean_difference": 0.0325, "mean_absolute_difference_as_percent_of_the_mean_size": 6.6, "mean_absolute_difference_in_changes_between_members_as_percent_of_their_mean_size": 20.6}, "RPBE-D3 against r²SCAN+rVV10": {"on_each_member's_sign": {"agree": 4, "disagree": 0}, "on_each_pair's_order": {"agree": 2, "disagree": 0, "too_close_to_tell": 4}, "mean_difference": -0.05, "mean_absolute_difference_as_percent_of_the_mean_size": 10.2, "mean_absolute_difference_in_changes_between_members_as_percent_of_their_mean_size": 17.6}, "HSE06-D3 against r²SCAN+rVV10": {"on_each_member's_sign": {"agree": 4, "disagree": 0}, "on_each_pair's_order": {"agree": 2, "disagree": 0, "too_close_to_tell": 4}, "mean_difference": -0.315, "mean_absolute_difference_as_percent_of_the_mean_size": 64.3, "mean_absolute_difference_in_changes_between_members_as_percent_of_their_mean_size": 105.9}, "ωB97M-V against r²SCAN+rVV10": {"on_each_member's_sign": {"agree": 4, "disagree": 0}, "on_each_pair's_order": {"agree": 2, "disagree": 0, "too_close_to_tell": 4}, "mean_difference": -0.12, "mean_absolute_difference_as_percent_of_the_mean_size": 24.5, "mean_absolute_difference_in_changes_between_members_as_percent_of_their_mean_size": 23.5}}}]}